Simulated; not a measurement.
{"series": "Single impacts of Ar at 35 eV on bare faces of the class: layered, along the normal, aimed at a point 0.1 Å from the highest atom of the first element in the host's formula", "what_changes": "the material or face, and with it the cell", "about": "These values are gathered from the members' own records, and the series may have further members that aren't given here. A pair of members is compared in the methods that have both. The methods disagree on it if two put it in opposite orders, each by more than any stated margin, and it's otherwise too close to tell if one is within that margin. Signs are counted likewise. A percentage is null where the mean size is within the margin. Agreement between methods doesn't show that they're right.", "quantities": [{"quantity": "the share of its energy that the projectile takes away, in %", "methods_and_checks": [{"for": ["a free monolayer of h-BN", "a monolayer of MoS₂", "a monolayer of WSe₂", "a monolayer of WS₂"], "about": "Each value is from one trajectory of a neutral atom into a slab at rest, by Born–Oppenheimer dynamics in VASP in the functional that is named. It hasn't been checked against measurements. The periodic cells are small, which can change what leaves and the damage. Such cells were tested against much larger ones with Ar, on a learned potential. Where either cell lost an atom off its top, both lost as many in about 70%. The counts of broken bonds differed by 28% of their mean. Bonds are judged by distance."}, {"for": ["a free sheet of graphene"], "about": "Each value is from one trajectory of a neutral atom into a slab at rest, by Born–Oppenheimer dynamics in VASP in the functional that is named. In r²SCAN this method passed our check against measured scattering and trapping of noble gases on graphite, which doesn't test damage or sputtering. The periodic cells are small, which can change what leaves and the damage. Such cells were tested against much larger ones with Ar, on a learned potential. Where either cell lost an atom off its top, both lost as many in about 70%. The counts of broken bonds differed by 28% of their mean. Bonds are judged by distance."}], "members": [{"member": "a free monolayer of h-BN", "note": "In r²SCAN: The Ar is reflected, and keeps 1.10 eV (3.1% of its energy). Nothing else leaves within 275 fs. No bond is left broken or new.", "r²SCAN": 3.1}, {"member": "a free sheet of graphene", "note": "In r²SCAN: The Ar is reflected, and keeps 1.70 eV (4.9% of its energy). Nothing else leaves within 206 fs. No bond is left broken or new. Its own record lists a doubt.", "r²SCAN": 4.9}, {"member": "a monolayer of MoS₂", "note": "In r²SCAN: The Ar is reflected, and keeps 5.83 eV (16.7% of its energy). Nothing else leaves within 702 fs. No bond is left broken or new. Its own record lists a doubt.", "r²SCAN": 16.7}, {"member": "a monolayer of WSe₂", "note": "In r²SCAN: The Ar is reflected, and keeps 10.85 eV (31.0% of its energy). Knocked out through the back: WSe₃. Once relaxed, atoms of the slab that have moved by over 1 Å: 1 Se (it began level with the host's top), of which 1 took a like atom's place. The furthest move is 2.63 Å. Bonds between its remaining atoms that are broken: none. New ones: none. Its own record lists a doubt.", "r²SCAN": 31.0}, {"member": "a monolayer of WS₂", "note": "In r²SCAN: The Ar is reflected, and keeps 10.04 eV (28.7% of its energy). Knocked out through the back: WS₃. Once relaxed, the slab's remaining atoms are within 0.4 Å of their places, and no bond between them is broken or new.", "r²SCAN": 28.7}]}, {"quantity": "the projectile's greatest depth beneath the host's highest atom, in Å", "methods_and_checks": [{"for": ["a free monolayer of h-BN", "a monolayer of MoS₂", "a monolayer of WSe₂", "a monolayer of WS₂"], "about": "Each value is from one trajectory of a neutral atom into a slab at rest, by Born–Oppenheimer dynamics in VASP in the functional that is named. It hasn't been checked against measurements."}, {"for": ["a free sheet of graphene"], "about": "Each value is from one trajectory of a neutral atom into a slab at rest, by Born–Oppenheimer dynamics in VASP in the functional that is named. In r²SCAN this method passed our check against measured scattering and trapping of noble gases on graphite, which doesn't test damage or sputtering."}], "members": [{"member": "a free monolayer of h-BN", "r²SCAN": -0.6}, {"member": "a free sheet of graphene", "note": "Its own record lists a doubt.", "r²SCAN": -0.44}, {"member": "a monolayer of MoS₂", "note": "Its own record lists a doubt.", "r²SCAN": 0.06}, {"member": "a monolayer of WSe₂", "note": "Its own record lists a doubt.", "r²SCAN": 0.09}, {"member": "a monolayer of WS₂", "r²SCAN": 0.0}]}, {"quantity": "the greatest kinetic energy of any of the slab's atoms, in eV", "methods_and_checks": [{"for": ["a free monolayer of h-BN", "a monolayer of MoS₂", "a monolayer of WSe₂", "a monolayer of WS₂"], "about": "Each value is from one trajectory of a neutral atom into a slab at rest, by Born–Oppenheimer dynamics in VASP in the functional that is named. It hasn't been checked against measurements."}, {"for": ["a free sheet of graphene"], "about": "Each value is from one trajectory of a neutral atom into a slab at rest, by Born–Oppenheimer dynamics in VASP in the functional that is named. In r²SCAN this method passed our check against measured scattering and trapping of noble gases on graphite, which doesn't test damage or sputtering."}], "members": [{"member": "a free monolayer of h-BN", "r²SCAN": 9.66}, {"member": "a free sheet of graphene", "note": "Its own record lists a doubt.", "r²SCAN": 7.7}, {"member": "a monolayer of MoS₂", "note": "Its own record lists a doubt.", "r²SCAN": 8.87}, {"member": "a monolayer of WSe₂", "note": "Its own record lists a doubt.", "r²SCAN": 5.79}, {"member": "a monolayer of WS₂", "r²SCAN": 6.41}]}, {"quantity": "the potential energy at the step with the greatest force on the projectile, in eV", "methods_and_checks": ["Single points in VASP on structures from one r²SCAN trajectory for each member, counted from the slab at rest and the projectile far away. All the methods share those structures, and what an impact leaves is partly chance, so their agreement doesn't make a jump between members a trend. No such energy has been checked against a measurement."], "members": [{"member": "a free monolayer of h-BN", "r²SCAN": 17.39, "r²SCAN+rVV10": 17.24, "PBEsol": 16.34, "RPBE": 17.73, "HSE06": 17.25}, {"member": "a free sheet of graphene", "note": "Its own record lists a doubt.", "r²SCAN": 17.6, "r²SCAN+rVV10": 17.44, "PBEsol": 16.53, "RPBE": 17.93}, {"member": "a monolayer of MoS₂", "note": "Its own record lists a doubt.", "r²SCAN": 24.65, "r²SCAN+rVV10": 24.45, "PBEsol": 22.89, "RPBE": 25.02}, {"member": "a monolayer of WSe₂", "note": "Its own record lists a doubt.", "r²SCAN": 26.71, "r²SCAN+rVV10": 26.5, "PBEsol": 25.0, "RPBE": 27.2}, {"member": "a monolayer of WS₂", "r²SCAN": 26.02, "r²SCAN+rVV10": 25.81, "PBEsol": 24.36, "RPBE": 26.6}], "agreement": {"margin": 0.2, "all methods": {"on_each_member's_sign": {"agree": 5, "disagree": 0}, "on_each_pair's_order": {"agree": 9, "disagree": 0, "too_close_to_tell": 1}}, "r²SCAN+rVV10 against r²SCAN": {"on_each_member's_sign": {"agree": 5, "disagree": 0}, "on_each_pair's_order": {"agree": 9, "disagree": 0, "too_close_to_tell": 1}, "mean_difference": -0.186, "mean_absolute_difference_as_percent_of_the_mean_size": 0.8, "mean_absolute_difference_in_changes_between_members_as_percent_of_their_mean_size": 0.6}, "PBEsol against r²SCAN": {"on_each_member's_sign": {"agree": 5, "disagree": 0}, "on_each_pair's_order": {"agree": 9, "disagree": 0, "too_close_to_tell": 1}, "mean_difference": -1.45, "mean_absolute_difference_as_percent_of_the_mean_size": 6.5, "mean_absolute_difference_in_changes_between_members_as_percent_of_their_mean_size": 7.6}, "RPBE against r²SCAN": {"on_each_member's_sign": {"agree": 5, "disagree": 0}, "on_each_pair's_order": {"agree": 9, "disagree": 0, "too_close_to_tell": 1}, "mean_difference": 0.422, "mean_absolute_difference_as_percent_of_the_mean_size": 1.9, "mean_absolute_difference_in_changes_between_members_as_percent_of_their_mean_size": 2.4}}}, {"quantity": "the lasting energy of the relaxed slab and of all that left it, in eV", "methods_and_checks": ["Single points in VASP on structures from one r²SCAN trajectory for each member, counted from the slab at rest and the projectile far away. All the methods share those structures, and what an impact leaves is partly chance, so their agreement doesn't make a jump between members a trend. No such energy has been checked against a measurement. The periodic cells are small, which can change what leaves and the damage. Such cells were tested against much larger ones with Ar, on a learned potential. Where either cell lost an atom off its top, both lost as many in about 70%. The counts of broken bonds differed by 28% of their mean. Bonds are judged by distance."], "members": [{"member": "a free monolayer of h-BN", "note": "No bond is left broken or new."}, {"member": "a free sheet of graphene", "note": "No bond is left broken or new. Its own record lists a doubt."}, {"member": "a monolayer of MoS₂", "note": "No bond is left broken or new. Its own record lists a doubt."}, {"member": "a monolayer of WSe₂", "note": "One k-point couples the damage to its periodic images, so each method's value includes -0.03 eV, by which a shifted 2×2 mesh changes r²SCAN's on the same structures. Its own record lists a doubt.", "r²SCAN": 11.24, "r²SCAN+rVV10": 12.24, "PBEsol": 12.5, "RPBE": 9.11}, {"member": "a monolayer of WS₂", "note": "One k-point couples the damage to its periodic images, so each method's value includes +0.04 eV, by which a shifted 2×2 mesh changes r²SCAN's on the same structures.", "r²SCAN": 12.32, "r²SCAN+rVV10": 13.27, "PBEsol": 13.29, "RPBE": 10.12}], "agreement": {"margin": 0.3, "all methods": {"on_each_member's_sign": {"agree": 2, "disagree": 0}, "on_each_pair's_order": {"agree": 1, "disagree": 0}}, "r²SCAN+rVV10 against r²SCAN": {"on_each_member's_sign": {"agree": 2, "disagree": 0}, "on_each_pair's_order": {"agree": 1, "disagree": 0}, "mean_difference": 0.975, "mean_absolute_difference_as_percent_of_the_mean_size": 8.3, "mean_absolute_difference_in_changes_between_members_as_percent_of_their_mean_size": 4.6}, "PBEsol against r²SCAN": {"on_each_member's_sign": {"agree": 2, "disagree": 0}, "on_each_pair's_order": {"agree": 1, "disagree": 0}, "mean_difference": 1.11, "mean_absolute_difference_as_percent_of_the_mean_size": 9.5, "mean_absolute_difference_in_changes_between_members_as_percent_of_their_mean_size": 26.9}, "RPBE against r²SCAN": {"on_each_member's_sign": {"agree": 2, "disagree": 0}, "on_each_pair's_order": {"agree": 1, "disagree": 0}, "mean_difference": -2.17, "mean_absolute_difference_as_percent_of_the_mean_size": 18.4, "mean_absolute_difference_in_changes_between_members_as_percent_of_their_mean_size": 6.5}}}]}